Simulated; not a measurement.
{"material": "Pna2₁ ZnSiN₂(120) on P6₃/mmc LiNbO₂(0001)", "family": "junctions of semiconductors and insulators", "design": {"substrate": "LiNbO2", "film": "ZnSiN2", "fit": 1}, "method": "One abrupt interface between two stoichiometric slabs in vacuum, at 0 K, with the film strained to the substrate. Indices are on the axes of each space group's standard setting. Each crystal was relaxed beforehand in r²SCAN+rVV10 in VASP. The learned potential PET-MAD ranked its faces and endings, and with D3 chose the arrangement, and but for magnetic metals and some other magnets set the film's thinning and inner displacements and each slab's far face, which DFT holds as they are. r²SCAN+rVV10 in our DFT code (PAW, 480 eV, dipole correction) relaxed up to 6 Å on each side of the interface, and the same atoms of each slab alone, for up to three pairs of endings. The values are those of the pair with the highest work of separation less the cost of its two cuts, which is the potential's less what the bare slabs gain in DFT. Band edges are those of the unstrained bulk crystals in HSE06, plus any spin–orbit shift from r²SCAN in VASP, lined up by the atoms' potentials in each slab's middle, and followed to the interface along any field there.", "check_against_measurements": {"summary": "The valence offsets were compared with published measurements on 103 pairs, whatever face was measured, and the conduction offsets on 40, many of them derived from measured gaps. They were 0.91 and 0.93 eV off (root mean square). Half of the valence offsets were within 0.38 eV, but 19 missed by over 1 eV, and the worst by 3.9 eV. Sorted afterwards, those with a face that is said to be made neutral by a partly filled plane, or with a warning of a field, did no better than predicting no change, and those with a gap of over 6 eV were about 1.2 eV off. The work and the dipole are unchecked. About a fifth of the library was added after this comparison: most of its magnets, ordered alloys and semimetals, every crystal of over 24 atoms, and those with Pr, Nd or a noble gas.", "properties": {"valence offset": {"bar": "missed, with a mean error in a change of 0.92 eV, against a bar of 0.35 and 1.76 for predicting no change", "least_change_taken_as_resolved": "0.95 eV"}, "conduction offset": {"bar": "missed, with a mean error in a change of 0.70 eV, against a bar of 0.35 and 1.42 for predicting no change", "least_change_taken_as_resolved": "0.95 eV"}}}, "warnings": ["Nothing tests how far the two crystals would react in time, or whether this interface could be grown. Other faces, endings or oxygen contents can give very different values."], "caution": "Some of these results are doubtful; see the notes after them.", "substrate": {"formula": "LiNbO2", "space_group": "P6_3/mmc", "lattice_lengths_A": [2.896, 2.896, 10.366], "face": "(0001)", "cells_in_the_ending": 2, "outer_planes_before_relaxing": "Li, O₂ at 1.3 Å, Nb₂ at 2.6 Å", "on_the_relaxed_bare_face": "each element's outermost atom lies at a depth of 0.0 Å for Li, 0.9 Å for O and 2.2 Å for Nb", "hse06_gap_eV": 2.36, "r2scan_rvv10_gap_without_spin_orbit_coupling_eV": 1.85, "spin_orbit_coupling_included": true, "bare_ionisation_energy_eV": 1.78, "bare_electron_affinity_eV": -0.58}, "film": {"formula": "ZnSiN2", "space_group": "Pna2_1", "lattice_lengths_A": [5.229, 6.244, 5.019], "face": "(120)", "cells_in_the_ending": 1, "outer_planes_before_relaxing": "Zn₂Si₂N₃, N at 0.4 Å, Zn₂Si₂N₃ at 1.1 Å, N at 1.3 Å", "on_the_relaxed_bare_face": "each element's outermost atom lies at a depth of 0.0 Å for N, 0.4 Å for Zn and 0.6 Å for Si", "note": "The lattice lengths are the unstrained crystal's, and the bare levels the strained film's.", "hse06_gap_eV": 4.88, "r2scan_rvv10_gap_without_spin_orbit_coupling_eV": 3.86, "spin_orbit_coupling_included": true, "bare_ionisation_energy_eV": 7.25, "bare_electron_affinity_eV": 2.37}, "fit": "1 cell of ZnSiN₂(120) on 8 of LiNbO₂(0001), with [001] along [01-10], in 58.1 Å² and 240 atoms; the film is strained by −0.1% and −4.9% in the plane and +1.8% along its normal", "values": {"valence_offset_eV": -3.44, "conduction_offset_eV": -0.92, "work_of_separation_J_per_m2": 1.41, "shortest_distance_across_A": 2.05, "interface_dipole_eV": 2.03, "alignment": "staggered (type II), with the lower conduction edge in ZnSiN₂ and the higher valence edge in LiNbO₂"}, "standard_errors": {}, "definitions": {"valence_offset_eV": "The film's valence edge less the substrate's.", "conduction_offset_eV": "The film's conduction edge less the substrate's.", "work_of_separation_J_per_m2": "The energy to part the interface into two relaxed slabs, with the film still strained.", "shortest_distance_across_A": "The shortest distance between an atom of the substrate and one of the film.", "interface_dipole_eV": "How far joining raises the film's levels against the substrate's, from where a common vacuum level puts them."}, "search": ["the learned potential PET-MAD, with D3's dispersion, relaxed 32 placings, and has a work of separation of 1.79 J/m² for this one", "LiNbO₂(0001) is made neutral by a partly filled outer plane, and ends, before relaxing and in 2 cells of its face, in Li, O₂ at 1.3 Å, Nb₂ at 2.6 Å", "ZnSiN₂ ends, before relaxing and in one cell of its face, in Zn₂Si₂N₃, N at 0.4 Å, Zn₂Si₂N₃ at 1.1 Å, N at 1.3 Å"], "other_endings": [], "bonding": "shortest distance across 2.05 Å (N–Li, the film's atom first); contacts within 1.17 times their covalent radii and 0.7 Å of both atoms' shortest: N–Li 8.6 per nm² at 2.05–2.20 Å, Zn–Li 3.4 per nm² at 2.56–2.60 Å, Si–Li 3.4 per nm² at 2.59 Å", "structure": {"cell_A": [[-4.344, -2.508, 0.0], [5.792, -10.033, 0.0], [0.0, 0.0, 53.76]], "symbols": "Li O O Nb Nb O O Li Li O O Nb Nb O O Li Li O O Nb Nb O O Li Li O O Nb Nb O O Li Li O O Nb Nb O O Li Li O O Nb Nb O O Li Li O O Nb Nb O O Li Li O O Nb Nb O O Li Li O O Nb Nb O O Li Li O O Nb Nb O O Li Li O O Nb Nb O O Li Li O O Nb Nb O O Li Li O O Nb Nb O O Li Li O O Nb Nb O O Li Li O O Nb Nb O O Li Li O O Nb Nb O O Li N N Si Si Zn Zn N N N N Zn Zn Si Si N N N N Si Si Zn Zn N N N N Zn Zn Si Si N N N N Si Si Zn Zn N N N N Zn Zn Si Si N N N N Si Si Zn Zn N N N N Zn Zn Si Si N N N N Si Si Zn Zn N N N N Zn Zn Si Si N N N N Si Si Zn Zn N N N N Zn Zn Si Si N N N N Si Si Zn Zn N N N N Zn Zn Si Si N N", "substrate_atoms": 128, "positions_from_the_learned_potential_A": [[0.04, -10.01, 7.2], [2.93, -6.67, 8.04], [1.43, -9.21, 8.11], [1.44, -5.86, 9.36], [0.01, -8.36, 9.42], [2.88, -6.7, 10.7], [1.46, -9.19, 10.74], [4.34, -7.53, 11.97], [1.46, -7.52, 11.97], [1.45, -5.85, 13.24], [0.0, -8.36, 13.24], [2.9, -6.69, 14.56], [1.45, -9.2, 14.56], [1.45, -5.85, 15.89], [0.0, -8.36, 15.89], [4.34, -7.52, 17.15], [1.45, -7.52, 17.15], [2.9, -6.69, 18.42], [1.45, -9.2, 18.42], [1.45, -5.85, 19.75], [0.0, -8.36, 19.75], [2.9, -6.69, 21.07], [1.45, -9.2, 21.07], [4.34, -7.53, 22.36], [1.45, -7.52, 22.35], [1.46, -5.86, 23.59], [-0.01, -8.37, 23.58], [2.9, -6.68, 24.94], [1.44, -9.2, 24.91], [1.43, -5.85, 26.2], [0.01, -8.35, 26.19], [1.34, -7.5, 27.33], [-1.4, -7.5, 7.2], [1.48, -4.16, 8.04], [-0.02, -6.7, 8.11], [-0.01, -3.35, 9.36], [-1.44, -5.85, 9.42], [1.44, -4.19, 10.7], [0.02, -6.68, 10.74], [2.9, -5.02, 11.97], [0.01, -5.01, 11.97], [0.0, -3.34, 13.24], [-1.45, -5.85, 13.24], [1.45, -4.18, 14.56], [0.0, -6.69, 14.56], [0.0, -3.34, 15.89], [-1.45, -5.85, 15.89], [2.9, -5.02, 17.15], [0.0, -5.02, 17.15], [1.45, -4.18, 18.42], [0.0, -6.69, 18.42], [0.0, -3.34, 19.75], [-1.45, -5.85, 19.75], [1.45, -4.18, 21.07], [0.0, -6.69, 21.07], [2.89, -5.02, 22.35], [0.01, -5.02, 22.34], [0.0, -3.34, 23.58], [-1.46, -5.86, 23.56], [1.45, -4.17, 24.92], [-0.01, -6.69, 24.9], [-0.02, -3.35, 26.18], [-1.45, -5.83, 26.17], [-0.16, -5.01, 27.38], [-2.85, -4.99, 7.2], [0.03, -1.66, 8.04], [-1.47, -4.19, 8.11], [-1.46, -0.84, 9.36], [-2.88, -3.34, 9.42], [-0.01, -1.68, 10.7], [-1.43, -4.17, 10.74], [1.45, -2.51, 11.97], [-1.44, -2.5, 11.97], [-1.45, -0.84, 13.24], [-2.9, -3.34, 13.24], [0.0, -1.67, 14.56], [-1.45, -4.18, 14.56], [-1.45, -0.84, 15.89], [-2.9, -3.34, 15.89], [1.45, -2.51, 17.15], [-1.45, -2.51, 17.15], [0.0, -1.67, 18.42], [-1.45, -4.18, 18.42], [-1.45, -0.84, 19.75], [-2.9, -3.34, 19.75], [0.0, -1.67, 21.07], [-1.45, -4.18, 21.07], [1.44, -2.51, 22.34], [-1.44, -2.5, 22.34], [4.34, -10.86, 23.6], [-2.91, -3.34, 23.57], [0.0, -1.67, 24.92], [-1.46, -4.18, 24.88], [-1.46, -0.85, 26.22], [-2.89, -3.33, 26.18], [-1.49, -2.58, 27.32], [-4.3, -2.49, 7.2], [4.37, -9.18, 8.04], [-2.92, -1.68, 8.11], [2.89, -8.37, 9.36], [1.46, -10.86, 9.42], [4.33, -9.2, 10.7], [-2.88, -1.66, 10.74], [0.0, -0.01, 11.97], [2.91, -10.03, 11.97], [2.9, -8.36, 13.24], [1.45, -10.87, 13.24], [4.34, -9.2, 14.56], [2.9, -11.7, 14.56], [2.9, -8.36, 15.89], [1.45, -10.87, 15.89], [0.0, 0.0, 17.15], [2.9, -10.03, 17.15], [4.34, -9.2, 18.42], [2.9, -11.7, 18.42], [2.9, -8.36, 19.75], [1.45, -10.87, 19.75], [4.34, -9.2, 21.07], [2.9, -11.7, 21.07], [5.78, -10.03, 22.35], [2.9, -10.03, 22.35], [2.9, -8.36, 23.61], [1.44, -10.87, 23.59], [4.35, -9.19, 24.94], [2.88, -11.71, 24.9], [2.87, -8.37, 26.24], [1.46, -10.87, 26.21], [2.84, -10.11, 27.32], [4.75, -9.51, 46.56], [0.75, -2.04, 46.39], [1.91, -7.81, 45.91], [3.47, -10.27, 45.95], [0.43, -5.28, 46.06], [-0.93, -2.82, 46.12], [3.22, -6.89, 46.15], [2.1, -4.4, 46.06], [2.05, -9.43, 45.55], [0.46, -7.16, 45.44], [-3.94, -2.87, 45.59], [0.37, -10.45, 45.43], [-2.59, -5.39, 45.35], [-1.12, -7.9, 45.34], [-2.35, -1.74, 45.2], [-1.07, -4.54, 45.07], [1.06, -3.21, 43.75], [2.89, -5.7, 43.63], [-1.87, -1.55, 43.51], [-0.42, -4.05, 43.53], [2.51, -9.09, 43.43], [1.06, -6.57, 43.47], [-0.46, -0.56, 43.47], [4.24, -8.1, 43.36], [-1.6, -3.06, 42.76], [2.61, -10.89, 42.65], [-1.89, -6.54, 42.59], [-3.33, -4.09, 42.59], [-0.42, -9.11, 42.58], [1.04, -11.65, 42.58], [-0.21, -5.42, 42.49], [1.08, -8.25, 42.36], [3.19, -6.88, 41.04], [5.0, -9.41, 40.9], [0.25, -5.22, 40.82], [1.7, -7.75, 40.82], [-1.2, -2.74, 40.83], [3.17, -10.3, 40.81], [1.68, -4.24, 40.74], [0.57, -1.77, 40.61], [0.54, -6.74, 40.06], [-1.05, -4.53, 39.93], [0.25, -10.24, 39.86], [-1.18, -7.78, 39.84], [-4.08, -2.76, 39.85], [-2.61, -5.28, 39.84], [1.93, -9.11, 39.77], [-2.58, -1.91, 39.63], [-0.47, -0.55, 38.31], [1.34, -3.08, 38.17], [2.38, -8.92, 38.09], [-1.96, -1.42, 38.09], [0.94, -6.43, 38.1], [-0.48, -3.96, 38.08], [3.82, -7.94, 38.01], [2.7, -5.46, 37.88], [2.68, -10.43, 37.33], [1.09, -8.23, 37.2], [-3.41, -3.91, 37.13], [0.95, -11.47, 37.11], [-1.94, -6.46, 37.12], [-0.48, -8.98, 37.11], [-1.73, -2.77, 37.04], [-0.44, -5.61, 36.9], [1.67, -4.25, 35.58], [3.47, -6.77, 35.44], [-1.28, -2.59, 35.37], [0.18, -5.12, 35.36], [3.07, -10.13, 35.37], [1.65, -7.66, 35.35], [0.16, -1.61, 35.28], [4.84, -9.16, 35.15], [-0.98, -4.1, 34.6], [-2.57, -1.89, 34.47], [-1.27, -7.6, 34.4], [-2.7, -5.14, 34.38], [0.19, -10.15, 34.39], [-4.14, -2.65, 34.38], [0.4, -6.47, 34.31], [1.69, -9.31, 34.17], [3.8, -7.94, 32.83], [-0.19, -0.42, 32.69], [0.84, -6.27, 32.65], [2.31, -8.82, 32.64], [-0.61, -3.77, 32.67], [-2.0, -1.32, 32.65], [2.28, -5.3, 32.53], [1.15, -2.81, 32.41], [1.16, -7.78, 31.86], [-0.45, -5.57, 31.76], [0.9, -11.3, 31.71], [-0.56, -8.8, 31.76], [-3.46, -3.8, 31.66], [-2.01, -6.31, 31.7], [2.56, -10.15, 31.56], [-1.98, -2.93, 31.45], [0.14, -1.6, 30.1], [1.94, -4.11, 29.99], [2.99, -10.01, 29.88], [-1.35, -2.5, 29.89], [1.55, -7.45, 29.93], [0.12, -4.94, 29.92], [4.43, -9.02, 29.69], [3.24, -6.51, 29.49], [-2.48, -1.45, 29.09], [1.72, -9.26, 28.99], [-2.68, -4.87, 29.03], [-4.13, -2.48, 28.99], [-1.11, -7.36, 29.21], [0.24, -9.96, 29.17], [-1.09, -3.81, 28.86], [0.22, -6.57, 28.75]], "relaxed_positions_A": [[0.04, -10.01, 7.2], [2.93, -6.67, 8.04], [1.43, -9.21, 8.11], [1.44, -5.86, 9.36], [0.01, -8.36, 9.42], [2.88, -6.7, 10.7], [1.46, -9.19, 10.74], [4.34, -7.53, 11.97], [1.46, -7.52, 11.97], [1.45, -5.85, 13.24], [0.0, -8.36, 13.24], [2.9, -6.69, 14.56], [1.45, -9.2, 14.56], [1.45, -5.85, 15.89], [0.0, -8.36, 15.89], [4.34, -7.52, 17.15], [1.45, -7.52, 17.15], [2.9, -6.69, 18.42], [1.45, -9.2, 18.42], [1.45, -5.85, 19.75], [0.0, -8.36, 19.75], [2.9, -6.69, 21.07], [1.45, -9.2, 21.07], [4.34, -7.53, 22.35], [1.45, -7.52, 22.35], [1.44, -5.85, 23.62], [-0.01, -8.37, 23.61], [2.9, -6.69, 24.96], [1.43, -9.2, 24.94], [1.42, -5.85, 26.23], [0.01, -8.36, 26.22], [1.35, -7.5, 27.3], [-1.4, -7.5, 7.2], [1.48, -4.16, 8.04], [-0.02, -6.7, 8.11], [-0.01, -3.35, 9.36], [-1.44, -5.85, 9.42], [1.44, -4.19, 10.7], [0.02, -6.68, 10.74], [2.9, -5.02, 11.97], [0.01, -5.01, 11.97], [0.0, -3.34, 13.24], [-1.45, -5.85, 13.24], [1.45, -4.18, 14.56], [0.0, -6.69, 14.56], [0.0, -3.34, 15.89], [-1.45, -5.85, 15.89], [2.9, -5.02, 17.15], [0.0, -5.02, 17.15], [1.45, -4.18, 18.42], [0.0, -6.69, 18.42], [0.0, -3.34, 19.75], [-1.45, -5.85, 19.75], [1.45, -4.18, 21.07], [0.0, -6.69, 21.07], [2.89, -5.02, 22.35], [-0.0, -5.01, 22.34], [-0.01, -3.34, 23.61], [-1.47, -5.86, 23.6], [1.44, -4.18, 24.94], [-0.02, -6.69, 24.93], [-0.02, -3.35, 26.22], [-1.46, -5.84, 26.21], [-0.12, -5.02, 27.35], [-2.85, -4.99, 7.2], [0.03, -1.66, 8.04], [-1.47, -4.19, 8.11], [-1.46, -0.84, 9.36], [-2.88, -3.34, 9.42], [-0.01, -1.68, 10.7], [-1.43, -4.17, 10.74], [1.45, -2.51, 11.97], [-1.44, -2.5, 11.97], [-1.45, -0.84, 13.24], [-2.9, -3.34, 13.24], [0.0, -1.67, 14.56], [-1.45, -4.18, 14.56], [-1.45, -0.84, 15.89], [-2.9, -3.34, 15.89], [1.45, -2.51, 17.15], [-1.45, -2.51, 17.15], [0.0, -1.67, 18.42], [-1.45, -4.18, 18.42], [-1.45, -0.84, 19.75], [-2.9, -3.34, 19.75], [0.0, -1.67, 21.07], [-1.45, -4.18, 21.07], [1.44, -2.51, 22.34], [-1.45, -2.5, 22.35], [4.34, -10.86, 23.63], [-2.92, -3.34, 23.61], [-0.01, -1.67, 24.95], [-1.47, -4.18, 24.92], [-1.47, -0.85, 26.26], [-2.9, -3.34, 26.24], [-1.48, -2.58, 27.3], [-4.3, -2.49, 7.2], [4.37, -9.18, 8.04], [-2.92, -1.68, 8.11], [2.89, -8.37, 9.36], [1.46, -10.86, 9.42], [4.33, -9.2, 10.7], [-2.88, -1.66, 10.74], [0.0, -0.01, 11.97], [2.91, -10.03, 11.97], [2.9, -8.36, 13.24], [1.45, -10.87, 13.24], [4.34, -9.2, 14.56], [2.9, -11.7, 14.56], [2.9, -8.36, 15.89], [1.45, -10.87, 15.89], [0.0, 0.0, 17.15], [2.9, -10.03, 17.15], [4.34, -9.2, 18.42], [2.9, -11.7, 18.42], [2.9, -8.36, 19.75], [1.45, -10.87, 19.75], [4.34, -9.2, 21.07], [2.9, -11.7, 21.07], [5.78, -10.03, 22.35], [2.9, -10.03, 22.35], [2.89, -8.36, 23.63], [1.44, -10.87, 23.62], [4.34, -9.19, 24.96], [2.88, -11.71, 24.94], [2.88, -8.36, 26.27], [1.44, -10.86, 26.24], [2.84, -10.07, 27.29], [4.78, -9.5, 46.55], [0.78, -2.03, 46.38], [1.93, -7.8, 45.9], [3.5, -10.26, 45.94], [0.46, -5.26, 46.05], [-0.9, -2.81, 46.11], [3.24, -6.87, 46.14], [2.13, -4.38, 46.05], [2.07, -9.42, 45.54], [0.48, -7.14, 45.43], [-3.92, -2.86, 45.58], [0.4, -10.43, 45.42], [-2.56, -5.37, 45.34], [-1.1, -7.89, 45.33], [-2.33, -1.73, 45.19], [-1.05, -4.52, 45.06], [1.09, -3.19, 43.74], [2.91, -5.69, 43.62], [-1.84, -1.54, 43.5], [-0.4, -4.04, 43.52], [2.53, -9.08, 43.42], [1.09, -6.55, 43.46], [-0.44, -0.55, 43.46], [4.26, -8.09, 43.35], [-1.58, -3.05, 42.75], [2.63, -10.88, 42.64], [-1.87, -6.53, 42.58], [-3.3, -4.08, 42.58], [-0.39, -9.09, 42.57], [1.06, -11.64, 42.57], [-0.18, -5.41, 42.48], [1.1, -8.23, 42.35], [3.22, -6.87, 41.03], [5.02, -9.4, 40.89], [0.27, -5.21, 40.81], [1.73, -7.74, 40.81], [-1.17, -2.72, 40.82], [3.2, -10.28, 40.8], [1.71, -4.23, 40.73], [0.59, -1.75, 40.6], [0.57, -6.72, 40.05], [-1.02, -4.52, 39.92], [0.27, -10.23, 39.85], [-1.16, -7.76, 39.83], [-4.05, -2.74, 39.84], [-2.59, -5.27, 39.83], [1.95, -9.09, 39.76], [-2.55, -1.9, 39.62], [-0.44, -0.53, 38.3], [1.37, -3.06, 38.16], [2.41, -8.91, 38.08], [-1.93, -1.4, 38.08], [0.97, -6.42, 38.09], [-0.46, -3.95, 38.07], [3.84, -7.93, 38.0], [2.73, -5.45, 37.87], [2.7, -10.42, 37.32], [1.11, -8.21, 37.19], [-3.38, -3.89, 37.12], [0.98, -11.46, 37.1], [-1.92, -6.44, 37.11], [-0.45, -8.97, 37.1], [-1.7, -2.76, 37.03], [-0.42, -5.59, 36.89], [1.69, -4.23, 35.57], [3.5, -6.76, 35.43], [-1.25, -2.57, 35.36], [0.2, -5.1, 35.35], [3.1, -10.12, 35.36], [1.68, -7.64, 35.34], [0.19, -1.59, 35.27], [4.86, -9.15, 35.14], [-0.96, -4.08, 34.59], [-2.54, -1.88, 34.46], [-1.25, -7.59, 34.39], [-2.68, -5.12, 34.37], [0.22, -10.14, 34.38], [-4.11, -2.63, 34.37], [0.43, -6.45, 34.3], [1.72, -9.29, 34.16], [3.83, -7.93, 32.83], [-0.16, -0.41, 32.7], [0.87, -6.26, 32.63], [2.34, -8.8, 32.62], [-0.57, -3.76, 32.63], [-1.97, -1.3, 32.62], [2.31, -5.29, 32.53], [1.19, -2.8, 32.41], [1.18, -7.78, 31.86], [-0.43, -5.57, 31.76], [0.9, -11.28, 31.65], [-0.54, -8.81, 31.68], [-3.44, -3.78, 31.64], [-1.98, -6.31, 31.68], [2.58, -10.15, 31.57], [-1.95, -2.92, 31.46], [0.17, -1.59, 30.09], [1.97, -4.11, 29.98], [3.01, -10.0, 29.88], [-1.32, -2.49, 29.88], [1.6, -7.48, 29.89], [0.16, -4.94, 29.89], [4.46, -9.0, 29.74], [3.31, -6.52, 29.57], [-2.47, -1.45, 29.12], [1.74, -9.27, 29.01], [-2.67, -4.88, 28.97], [-4.13, -2.46, 28.93], [-1.09, -7.38, 29.19], [0.23, -10.01, 28.93], [-1.07, -3.82, 28.88], [0.26, -6.58, 28.77]], "largest_force_eV_per_A": 0.067}, "notes_on_the_results": {"warnings": ["Alone, the slab of LiNbO₂ has states deep in its gap, as a face that isn't fully reconstructed does. Its bare levels, the dipole and the work may therefore be far from a real surface's, and so may the line-up where the crystals hardly bond."]}, "run_times": ["structure search with the learned potential PET-MAD and D3 (240 atoms): 487 s on 16 vCPUs (AMD EPYC).", "r²SCAN+rVV10 potentials and edges of a bulk crystal in our DFT code, 2 runs (8 to 16 atoms): 5 to 8 s each on 16 vCPUs (AMD EPYC).", "HSE06 band edges of a bulk crystal in our DFT code, 2 runs (8 to 16 atoms): 5 to 12 s each on 16 vCPUs (AMD EPYC, Intel Xeon).", "r²SCAN+rVV10 relaxation of a slab in our DFT code, 2 runs (112 to 240 atoms): 156 to 1,970 s each on 16 vCPUs (Intel Xeon).", "r²SCAN+rVV10 single point of a slab in our DFT code, 2 runs (112 to 240 atoms): 25 to 146 s each on 16 vCPUs (AMD EPYC).", "r²SCAN+rVV10 relaxation of a slab in our DFT code (128 atoms): 388 s on 16 vCPUs (Intel Xeon).", "r²SCAN+rVV10 single point of a slab in our DFT code (128 atoms): 126 s on 16 vCPUs (AMD EPYC)."]}